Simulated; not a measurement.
{"formula": "AlW4S8", "space_group": "F-43m", "property": "orbital make-up of the electronic states", "method": {"name": "r²SCAN, with Löwdin's projections of the states", "program": "our DFT code", "known_error": "In our tests on 61 crystals, our DFT code and VASP agreed within 0.05 eV on a centre and 1 point on a share nine times in ten, but another choice of orbitals often changes a share by 10 to 60% of itself, and typically moves a centre by 0.1 eV, or by 0.3 for an early metal's d and 0.7 for a metal's p."}, "notes": ["Our DFT code projects the states on free atoms' orbitals, made orthogonal by Löwdin's method, and our own script averages over energy, so counts and shares are approximate.", "A shell's centre is the mean energy of the middle 80% of its filled states, over all its element's atoms, and its marks are the means around their 10% and 90% points. Its count includes its share of the bonds, so a formally empty shell has one too.", "Energies are from the Fermi level, and states are counted down to −17 eV. A shell may have gaps between its marks, so its centre is a mean and needn't be a level. Weight in a distant band can pull a mark far out, and the centre too.", "Densities of states are of both spins, and are converged to about 5%, except beside narrow peaks and in dips. Those at the Fermi level are averaged over about 0.1 eV, so beside a steep edge they take in its tail.", "The rest of the states lies in shells that aren't named, such as most elements' outer s, or in no orbital, as between the atoms. Most metals' empty p shells aren't projected on, so their neighbours' counts and shares take in part of that weight.", "These states are calculated without spin–orbit coupling, which would split W 5d."], "caution": "The crystal's structure or ground state is in some doubt; see the notes after the results.", "structure": {"cell": {"a": 9.76}, "sites": [["Al", "4a", 0, 0, 0], ["W", "16e", 0.3982, 0.3982, 0.3982], ["S", "16e", 0.1345, 0.1345, 0.1345], ["S", "16e", 0.6344, 0.6344, 0.6344]], "relaxed_in": "r²SCAN", "starting_structure": "a guess, made by putting other elements into a known structure and scaling its cell"}, "values": {"filled_shells": {"Al 3p": {"electrons_per_atom": 1.6, "centre_eV": null, "lower_mark_eV": null, "upper_mark_eV": -2.8}, "W 5d": {"electrons_per_atom": 4.9, "centre_eV": -3.26, "lower_mark_eV": null, "upper_mark_eV": -0.3}, "S 3p": {"electrons_per_atom": 4.5, "centre_eV": -4.34, "lower_mark_eV": -6.7, "upper_mark_eV": -2.3}}, "states_at_the_fermi_level_per_eV_per_atom": 0.61, "mean_states_per_eV_per_atom_in_ranges_from_the_fermi_level": {"−1.5 to 0 eV": 0.42, "−0.3 to 0 eV": 0.77, "0 to 0.3 eV": 0.26, "0 to 1.5 eV": 0.051}, "shares_at_the_fermi_level_percent": {"W 5d": 79, "S 3p": 15, "Al 3p": 1, "the rest": 5}, "states_at_the_fermi_level_per_eV_per_atom_of_its_element": {"Al 3p": 0.041, "W 5d": 1.56, "S 3p": 0.15}}, "ground_state": {"method": "r²SCAN", "program": "our DFT code", "energy_above_hull_meV_per_atom": 72, "magnetic_order": "ferromagnetic"}, "notes_on_the_results": {"notes": ["Part of Al 3p lies far down, among the s bands, which pull its lower mark down to −14.5 eV, and can pull its centre too, which comes out at −8.27 eV, so neither is given as a value.", "Part of W 5d lies far down, among the s bands, which pull its lower mark down to −8.6 eV, so that isn't given as a value.", "Within 1.5 eV of the Fermi level the density of states, per eV and atom and averaged over about 0.1 eV, is highest (0.89) at −0.25 eV. It stays above half of that from −0.42 to +0.08 eV. Unaveraged, it is under 0.002, as in a gap or a very light band, from about +0.18 to +1.53 eV.", "The remaining notes are on the crystal's structure and ground state.", "DFT often gives a metal weak moments that the real one lacks, so this one's may not be real.", "The ground state's Fermi level lies about 0.1 eV below a gap of about 1.4 eV, with 1 hole between them for every 13 atoms."]}, "run_times": {"this_property": ["Our DFT code, r²SCAN single point with density of states (13 atoms, 7×7×7 k-mesh, 12×12×12 k-mesh for the density of states, spin-polarised): 37 s on 16 vCPUs (AMD EPYC)."]}}